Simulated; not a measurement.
{"material": "C2/m CuNbO₃(021) on P4/nmm NaMgAs(101)", "family": "junctions of semiconductors and insulators", "design": {"substrate": "NaMgAs", "film": "CuNbO3", "fit": 1}, "method": "One abrupt interface between two stoichiometric slabs in vacuum, at 0 K, with the film strained to the substrate. Indices are on the axes of each space group's standard setting. Each crystal was relaxed beforehand in r²SCAN+rVV10 in VASP. The learned potential PET-MAD ranked its faces and endings, and with D3 chose the arrangement, and but for magnetic metals and some other magnets set the film's thinning and inner displacements and each slab's far face, which DFT holds as they are. r²SCAN+rVV10 in our DFT code (PAW, 480 eV, dipole correction) relaxed up to 6 Å on each side of the interface, and the same atoms of each slab alone, for up to three pairs of endings. The values are those of the pair with the highest work of separation less the cost of its two cuts, which is the potential's less what the bare slabs gain in DFT. Band edges are those of the unstrained bulk crystals in HSE06, plus any spin–orbit shift from r²SCAN in VASP, lined up by the atoms' potentials in each slab's middle, and followed to the interface along any field there.", "check_against_measurements": {"summary": "The valence offsets were compared with published measurements on 103 pairs, whatever face was measured, and the conduction offsets on 40, many of them derived from measured gaps. They were 0.91 and 0.93 eV off (root mean square). Half of the valence offsets were within 0.38 eV, but 19 missed by over 1 eV, and the worst by 3.9 eV. Sorted afterwards, those with a face that is said to be made neutral by a partly filled plane, or with a warning of a field, did no better than predicting no change, and those with a gap of over 6 eV were about 1.2 eV off. The work and the dipole are unchecked. About a fifth of the library was added after this comparison: most of its magnets, ordered alloys and semimetals, every crystal of over 24 atoms, and those with Pr, Nd or a noble gas.", "properties": {"valence offset": {"bar": "missed, with a mean error in a change of 0.92 eV, against a bar of 0.35 and 1.76 for predicting no change", "least_change_taken_as_resolved": "0.95 eV"}, "conduction offset": {"bar": "missed, with a mean error in a change of 0.70 eV, against a bar of 0.35 and 1.42 for predicting no change", "least_change_taken_as_resolved": "0.95 eV"}}}, "warnings": ["Nothing tests how far the two crystals would react in time, or whether this interface could be grown. Other faces, endings or oxygen contents can give very different values."], "caution": "Some of these results are doubtful; see the notes after them.", "substrate": {"formula": "NaMgAs", "space_group": "P4/nmm", "lattice_lengths_A": [4.365, 4.365, 7.084], "face": "(101)", "cells_in_the_ending": 1, "outer_planes_before_relaxing": "Na, Mg at 0.5 Å, As₂ at 1.4 Å, Mg at 2.4 Å", "on_the_relaxed_bare_face": "each element's outermost atom lies at a depth of 0.0 Å for Na, 0.2 Å for Mg and 0.8 Å for As", "hse06_gap_eV": 1.76, "r2scan_rvv10_gap_without_spin_orbit_coupling_eV": 1.73, "spin_orbit_coupling_included": true, "bare_ionisation_energy_eV": 3.65, "bare_electron_affinity_eV": 1.89}, "film": {"formula": "CuNbO3", "space_group": "C2/m", "lattice_lengths_A": [9.458, 8.445, 6.685], "face": "(021)", "cells_in_the_ending": 1, "outer_planes_before_relaxing": "O, O at 0.4 Å, CuNbO at 1.0 Å, Cu at 1.3 Å (the cut goes through a plane of O₂, and leaves it partly filled, with O)", "on_the_relaxed_bare_face": "each element's outermost atom lies at a depth of 0.0 Å for O, 0.7 Å for Cu and 1.3 Å for Nb", "note": "The lattice lengths are the unstrained crystal's, and the bare levels the strained film's.", "hse06_gap_eV": 2.24, "r2scan_rvv10_gap_without_spin_orbit_coupling_eV": 1.28, "spin_orbit_coupling_included": true, "bare_ionisation_energy_eV": 6.57, "bare_electron_affinity_eV": 4.33}, "fit": "1 cell of CuNbO₃(021) on 2 of NaMgAs(101), with [1-12] along [010], in 72.6 Å² and 200 atoms; the film is strained by +1.3% and −4.0% in the plane and +0.1% along its normal", "values": {"valence_offset_eV": -1.64, "conduction_offset_eV": -1.16, "work_of_separation_J_per_m2": 1.16, "shortest_distance_across_A": 1.99, "interface_dipole_eV": 1.28, "alignment": "staggered (type II), with the lower conduction edge in CuNbO₃ and the higher valence edge in NaMgAs"}, "standard_errors": {}, "definitions": {"valence_offset_eV": "The film's valence edge less the substrate's.", "conduction_offset_eV": "The film's conduction edge less the substrate's.", "work_of_separation_J_per_m2": "The energy to part the interface into two relaxed slabs, with the film still strained.", "shortest_distance_across_A": "The shortest distance between an atom of the substrate and one of the film.", "interface_dipole_eV": "How far joining raises the film's levels against the substrate's, from where a common vacuum level puts them."}, "search": ["the learned potential PET-MAD, with D3's dispersion, relaxed 32 placings, and has a work of separation of 1.29 J/m² for this one", "NaMgAs ends, before relaxing and in one cell of its face, in Na, Mg at 0.5 Å, As₂ at 1.4 Å, Mg at 2.4 Å", "CuNbO₃ ends, before relaxing and in one cell of its face, in O, O at 0.4 Å, CuNbO at 1.0 Å, Cu at 1.3 Å (the cut goes through a plane of O₂, and leaves it partly filled, with O)"], "other_endings": [], "bonding": "shortest distance across 1.99 Å (O–Mg, the film's atom first); contacts within 1.17 times their covalent radii and 0.7 Å of both atoms' shortest: O–Mg 5.5 per nm² at 1.99–2.11 Å, O–Na 2.8 per nm² at 2.27–2.40 Å, Cu–As 2.8 per nm² at 2.39–2.41 Å, Nb–As 1.4 per nm² at 2.50 Å, Cu–Mg 1.4 per nm² at 2.88 Å, Cu–Na 2.8 per nm² at 3.08 Å", "structure": {"cell_A": [[-8.731, 0.0, 0.0], [-4.365, -8.321, 0.0], [0.0, 0.0, 56.0]], "symbols": "Na Mg As As Mg Na Na Mg As As Mg Na Na Mg As As Mg Na Na Mg As As Mg Na Na Mg As As Mg Na Na Mg As As Mg Na Na Mg As As Mg Na Na Mg As As Mg Na Na Mg As As Mg Na Na Mg As As Mg Na O O Cu O Nb Cu O Nb O O O O Nb O Cu Nb O Cu O O O O Cu O Nb Cu O Nb O O O O Nb O Cu Nb O Cu O O O O Cu O Nb Cu O Nb O O O O Nb O Cu Nb O Cu O O O O Cu O Nb Cu O Nb O O O O Nb O Cu Nb O Cu O O O O Cu O Nb Cu O Nb O O O O Nb O Cu Nb O Cu O O O O Cu O Nb Cu O Nb O O O O Nb O Cu Nb O Cu O O O O Cu O Nb Cu O Nb O O O O Nb O Cu Nb O Cu O O", "substrate_atoms": 60, "positions_from_the_learned_potential_A": [[-8.73, -4.08, 6.57], [-8.73, -0.82, 6.8], [-6.54, -2.13, 7.36], [-8.73, -6.71, 7.79], [-6.55, -7.98, 8.54], [-6.55, -4.63, 9.11], [-8.73, -1.86, 9.98], [-8.73, -6.89, 10.43], [-6.55, -8.19, 11.24], [-8.73, -4.41, 11.46], [-6.55, -5.73, 12.27], [-6.55, -2.38, 12.77], [-8.73, -7.93, 13.63], [-8.73, -4.58, 14.13], [-6.55, -5.89, 14.94], [-8.73, -2.12, 15.18], [-6.55, -3.44, 15.98], [-6.55, -0.09, 16.48], [-8.73, -5.64, 17.34], [-8.73, -2.29, 17.84], [-6.54, -3.58, 18.66], [-8.73, -8.16, 18.73], [-6.58, -1.08, 19.71], [-6.5, -6.15, 20.09], [-8.8, -3.28, 20.92], [-8.75, -8.15, 21.31], [-6.29, -1.29, 22.38], [-8.73, -5.71, 22.33], [-6.75, -7.12, 23.2], [-6.59, -3.87, 23.83], [-4.37, -4.08, 6.57], [-4.36, -0.82, 6.8], [-2.18, -2.13, 7.36], [-4.36, -6.71, 7.79], [-10.91, -7.98, 8.54], [-10.91, -4.63, 9.11], [-4.36, -1.86, 9.98], [-4.36, -6.89, 10.43], [-10.91, -8.19, 11.24], [-4.37, -4.41, 11.46], [-10.91, -5.73, 12.27], [-2.18, -2.38, 12.77], [-4.37, -7.93, 13.63], [-4.37, -4.58, 14.13], [-10.91, -5.89, 14.94], [-4.37, -2.12, 15.18], [-2.18, -3.44, 15.98], [-2.18, -0.09, 16.48], [-4.37, -5.64, 17.34], [-4.37, -2.29, 17.84], [-2.19, -3.61, 18.63], [-4.36, -8.15, 18.91], [-2.15, -1.09, 19.64], [-11.07, -6.14, 20.39], [-4.34, -3.35, 21.07], [-8.58, -0.22, 22.7], [-2.24, -1.3, 22.23], [-4.38, -5.83, 22.96], [-9.69, -7.36, 24.08], [-2.03, -3.81, 24.11], [-7.62, -4.46, 49.43], [-4.59, -3.71, 49.17], [-7.93, -2.72, 48.75], [-2.3, -1.93, 48.78], [-7.51, -5.7, 48.11], [-5.14, -2.03, 48.57], [-8.42, -0.95, 48.2], [-4.28, -4.77, 47.76], [-6.64, -7.38, 48.35], [-9.16, -5.82, 47.39], [-5.75, -0.39, 47.95], [-3.46, -6.45, 47.99], [-1.61, -0.83, 47.66], [-6.07, -4.92, 46.98], [-9.4, -4.1, 46.82], [-11.54, -8.07, 47.03], [-3.32, -3.75, 46.6], [-6.56, -3.14, 46.53], [-3.12, -0.91, 46.24], [-9.73, -2.39, 46.23], [-4.67, -8.26, 45.92], [-6.99, -1.47, 45.83], [-8.0, -7.68, 45.35], [-10.97, -7.03, 45.42], [-2.99, -2.52, 45.07], [-5.25, -6.83, 44.96], [-8.55, -6.07, 44.58], [-8.54, -1.66, 44.68], [-10.93, -4.27, 44.38], [-4.59, -2.51, 44.24], [-5.75, -5.27, 44.17], [-8.06, -3.37, 44.04], [-10.46, -5.98, 43.9], [-1.73, -1.62, 43.92], [-4.99, -0.89, 43.53], [-7.33, -5.07, 43.36], [-8.06, -0.54, 43.25], [-2.35, -0.02, 43.16], [-3.31, -6.16, 42.7], [-9.96, -7.7, 42.67], [-9.35, -5.25, 42.29], [-7.27, -6.8, 42.26], [-3.86, -4.61, 41.8], [-6.88, -4.1, 41.71], [-11.97, -7.89, 41.61], [-9.96, -3.75, 41.43], [-4.48, -3.02, 41.04], [-8.84, -6.97, 41.06], [-6.88, -1.26, 40.92], [-4.82, -7.74, 40.76], [-1.68, -2.18, 40.64], [-3.97, -0.34, 40.47], [-6.38, -2.95, 40.32], [-10.74, -6.91, 40.35], [-5.27, -6.17, 39.96], [-3.25, -2.03, 39.78], [-8.34, -5.83, 39.67], [-11.36, -5.31, 39.59], [-7.95, -3.12, 39.13], [-5.87, -4.67, 39.1], [-5.27, -2.22, 38.71], [-3.19, -3.77, 38.69], [-8.51, -1.58, 38.22], [-2.79, -1.07, 38.14], [-7.89, -4.85, 38.03], [-5.88, -0.72, 37.85], [-4.76, -8.3, 37.47], [-4.76, -3.94, 37.49], [-7.16, -6.55, 37.35], [-9.47, -4.7, 37.18], [-10.69, -7.47, 37.06], [-4.25, -5.63, 36.89], [-6.66, -8.24, 36.75], [-6.66, -3.87, 36.77], [-9.92, -3.14, 36.39], [-12.26, -7.32, 36.21], [-4.26, -2.79, 36.1], [-7.28, -2.28, 36.02], [-3.87, -0.09, 35.56], [-1.79, -1.64, 35.52], [-5.55, -7.51, 35.14], [-7.84, -0.73, 35.12], [-8.79, -6.87, 34.65], [-11.81, -6.36, 34.57], [-3.8, -1.82, 34.46], [-6.16, -6.0, 34.28], [-9.41, -5.27, 33.89], [-0.68, -0.91, 33.92], [-3.08, -3.52, 33.78], [-5.38, -1.67, 33.61], [-6.6, -4.44, 33.49], [-8.9, -2.59, 33.32], [-11.31, -5.21, 33.18], [-2.58, -0.84, 33.2], [-5.84, -0.11, 32.81], [-8.18, -4.29, 32.64], [-4.54, -8.08, 32.53], [-7.56, -7.56, 32.44], [-4.15, -5.38, 31.98], [-10.8, -6.93, 31.95], [-10.2, -4.48, 31.57], [-8.12, -6.02, 31.54], [-4.71, -3.83, 31.08], [-7.72, -3.33, 30.99], [-4.09, -7.11, 30.89], [-2.07, -2.97, 30.71], [-5.33, -2.24, 30.32], [-9.68, -6.18, 30.33], [-7.73, -0.51, 30.17], [-5.64, -6.96, 29.98], [-2.49, -1.33, 30.08], [-9.13, -7.86, 29.7], [-7.19, -2.2, 29.59], [-11.57, -6.18, 29.61], [-6.08, -5.36, 29.26], [-4.05, -1.3, 29.19], [-9.26, -5.0, 28.93], [-3.43, -4.55, 28.93], [-8.77, -2.31, 28.35], [-6.66, -3.87, 28.39], [-6.02, -1.45, 27.93], [-3.9, -2.99, 28.05], [-9.07, -0.65, 27.6], [-3.49, -0.41, 27.51], [-8.69, -4.01, 27.3], [-6.44, -0.02, 26.85], [-5.27, -7.35, 26.88], [-5.36, -3.21, 26.73], [-7.92, -5.79, 26.82], [-10.09, -3.93, 26.25], [-10.91, -6.92, 25.6], [-4.8, -4.94, 26.1], [-7.15, -7.4, 26.53], [-7.31, -3.21, 25.98], [-4.19, -1.63, 23.54], [-4.03, -6.64, 25.35], [-4.74, -2.28, 25.31], [-8.01, -1.57, 25.43], [-7.74, -7.71, 24.81], [-0.09, -0.09, 24.68]], "relaxed_positions_A": [[-8.73, -4.08, 6.57], [-8.73, -0.82, 6.8], [-6.54, -2.13, 7.36], [-8.73, -6.71, 7.79], [-6.55, -7.98, 8.54], [-6.55, -4.63, 9.11], [-8.73, -1.86, 9.98], [-8.73, -6.89, 10.43], [-6.55, -8.19, 11.24], [-8.73, -4.41, 11.46], [-6.55, -5.73, 12.27], [-6.55, -2.38, 12.77], [-8.73, -7.93, 13.63], [-8.73, -4.58, 14.13], [-6.55, -5.89, 14.94], [-8.73, -2.12, 15.18], [-6.55, -3.44, 15.98], [-6.55, -0.09, 16.48], [-8.73, -5.64, 17.34], [-8.73, -2.29, 17.84], [-6.54, -3.58, 18.68], [-8.74, -8.16, 18.79], [-6.59, -1.1, 19.75], [-6.56, -6.17, 20.02], [-8.81, -3.32, 20.9], [-8.73, -8.19, 21.36], [-6.28, -1.3, 22.47], [-8.73, -5.71, 22.36], [-6.75, -7.13, 23.22], [-6.69, -3.9, 23.79], [-4.37, -4.08, 6.57], [-4.36, -0.82, 6.8], [-2.18, -2.13, 7.36], [-4.36, -6.71, 7.79], [-10.91, -7.98, 8.54], [-10.91, -4.63, 9.11], [-4.36, -1.86, 9.98], [-4.36, -6.89, 10.43], [-10.91, -8.19, 11.24], [-4.37, -4.41, 11.46], [-10.91, -5.73, 12.27], [-2.18, -2.38, 12.77], [-4.37, -7.93, 13.63], [-4.37, -4.58, 14.13], [-10.91, -5.89, 14.94], [-4.37, -2.12, 15.18], [-2.18, -3.44, 15.98], [-2.18, -0.09, 16.48], [-4.37, -5.64, 17.34], [-4.37, -2.29, 17.84], [-2.2, -3.61, 18.66], [-4.35, -8.13, 18.96], [-2.14, -1.1, 19.67], [-10.99, -6.16, 20.27], [-4.34, -3.37, 21.04], [-8.57, -0.2, 22.67], [-2.21, -1.33, 22.29], [-4.37, -5.8, 23.06], [-9.72, -7.39, 24.07], [-2.0, -3.83, 24.11], [-7.6, -4.45, 49.47], [-4.57, -3.71, 49.21], [-7.91, -2.72, 48.79], [-2.29, -1.93, 48.82], [-7.49, -5.7, 48.16], [-5.12, -2.03, 48.61], [-8.41, -0.95, 48.24], [-4.26, -4.77, 47.8], [-6.62, -7.38, 48.39], [-9.15, -5.82, 47.43], [-5.74, -0.39, 47.99], [-3.44, -6.45, 48.04], [-1.59, -0.83, 47.7], [-6.05, -4.92, 47.03], [-9.38, -4.1, 46.86], [-11.52, -8.07, 47.08], [-3.31, -3.75, 46.65], [-6.54, -3.14, 46.57], [-3.1, -0.91, 46.29], [-9.72, -2.39, 46.27], [-4.65, -8.26, 45.96], [-6.98, -1.47, 45.87], [-7.98, -7.68, 45.39], [-10.96, -7.03, 45.47], [-2.97, -2.52, 45.12], [-5.23, -6.83, 45.01], [-8.53, -6.07, 44.63], [-8.52, -1.66, 44.73], [-10.91, -4.27, 44.43], [-4.57, -2.51, 44.29], [-5.73, -5.27, 44.22], [-8.04, -3.37, 44.08], [-10.45, -5.98, 43.94], [-1.71, -1.62, 43.96], [-4.97, -0.89, 43.58], [-7.31, -5.07, 43.4], [-8.04, -0.54, 43.29], [-2.33, -0.02, 43.21], [-3.29, -6.16, 42.75], [-9.94, -7.7, 42.71], [-9.34, -5.25, 42.33], [-7.25, -6.8, 42.31], [-3.84, -4.61, 41.84], [-6.86, -4.1, 41.76], [-11.95, -7.89, 41.65], [-9.94, -3.75, 41.47], [-4.46, -3.02, 41.08], [-8.83, -6.97, 41.11], [-6.86, -1.26, 40.97], [-4.8, -7.73, 40.8], [-1.66, -2.18, 40.68], [-3.95, -0.34, 40.51], [-6.36, -2.95, 40.37], [-10.73, -6.91, 40.39], [-5.26, -6.17, 40.0], [-3.23, -2.03, 39.83], [-8.32, -5.83, 39.72], [-11.34, -5.31, 39.63], [-7.94, -3.12, 39.17], [-5.86, -4.67, 39.14], [-5.25, -2.22, 38.76], [-3.17, -3.77, 38.73], [-8.49, -1.58, 38.27], [-2.78, -1.07, 38.18], [-7.87, -4.85, 38.08], [-5.86, -0.72, 37.9], [-4.75, -8.3, 37.51], [-4.74, -3.94, 37.53], [-7.14, -6.55, 37.39], [-9.45, -4.7, 37.23], [-10.67, -7.47, 37.11], [-4.24, -5.62, 36.94], [-6.64, -8.24, 36.79], [-6.64, -3.87, 36.82], [-9.9, -3.14, 36.43], [-12.24, -7.32, 36.25], [-4.24, -2.79, 36.14], [-7.26, -2.28, 36.06], [-3.85, -0.09, 35.6], [-1.77, -1.64, 35.57], [-5.53, -7.51, 35.19], [-7.82, -0.73, 35.16], [-8.77, -6.86, 34.69], [-11.79, -6.36, 34.61], [-3.79, -1.82, 34.5], [-6.14, -6.0, 34.33], [-9.39, -5.27, 33.94], [-0.66, -0.91, 33.96], [-3.06, -3.52, 33.82], [-5.36, -1.67, 33.66], [-6.59, -4.44, 33.54], [-8.88, -2.59, 33.36], [-11.29, -5.2, 33.22], [-2.56, -0.84, 33.24], [-5.82, -0.11, 32.86], [-8.16, -4.29, 32.68], [-4.52, -8.08, 32.57], [-7.54, -7.56, 32.49], [-4.13, -5.38, 32.03], [-10.78, -6.93, 31.99], [-10.18, -4.47, 31.61], [-8.1, -6.02, 31.59], [-4.69, -3.83, 31.12], [-7.7, -3.32, 31.04], [-4.07, -7.11, 30.93], [-2.06, -2.97, 30.75], [-5.31, -2.24, 30.36], [-9.66, -6.17, 30.36], [-7.73, -0.5, 30.2], [-5.63, -6.94, 30.05], [-2.48, -1.34, 30.09], [-9.11, -7.85, 29.75], [-7.18, -2.2, 29.61], [-11.56, -6.17, 29.66], [-6.07, -5.35, 29.33], [-4.04, -1.31, 29.21], [-9.24, -5.0, 28.97], [-3.44, -4.55, 28.99], [-8.77, -2.32, 28.39], [-6.65, -3.87, 28.46], [-6.03, -1.45, 27.99], [-3.9, -3.0, 28.11], [-9.1, -0.7, 27.57], [-3.57, -0.42, 27.52], [-8.67, -4.01, 27.32], [-6.45, -0.04, 26.89], [-5.32, -7.41, 26.87], [-5.34, -3.27, 26.76], [-7.9, -5.78, 26.85], [-10.08, -3.92, 26.28], [-10.89, -6.96, 25.64], [-4.78, -5.0, 26.2], [-7.2, -7.42, 26.53], [-7.28, -3.23, 26.02], [-4.18, -1.67, 23.6], [-4.02, -6.69, 25.37], [-4.69, -2.33, 25.39], [-7.96, -1.6, 25.41], [-7.77, -7.73, 24.82], [-0.05, -0.12, 24.7]], "largest_force_eV_per_A": 0.048}, "notes_on_the_results": {"warnings": ["CuNbO₃'s bare levels, and so the dipole, are those of its partly filled plane, and may be far from a real surface's. So may the line-up, where the crystals hardly bond.", "The joined cell has rearranged, moving an atom of Mg in NaMgAs by 1.4 Å and an atom of Cu in CuNbO₃ by 3.1 Å, and another search could end elsewhere.", "The crystals have begun to react or mix, and the values include that. These atoms have lost at least half of their shortest bonds to their own crystal, and are bonded to the other: 1 O of CuNbO₃ (from Cu to Na), 1 Cu of CuNbO₃ (from O to As) and 1 O of CuNbO₃ (from Cu to Mg)."]}, "run_times": ["structure search with the learned potential PET-MAD and D3 (200 atoms): 927 s on 16 vCPUs (AMD EPYC).", "r²SCAN+rVV10 potentials and edges of a bulk crystal in our DFT code, 2 runs (6 to 20 atoms): 4 to 20 s each on 16 vCPUs (AMD EPYC, Intel Xeon).", "HSE06 band edges of a bulk crystal in our DFT code (6 atoms): 12 s on 16 vCPUs (AMD EPYC).", "HSE06 band edges of a bulk crystal in our DFT code (20 atoms): 8 s on 60 vCPUs (AMD EPYC).", "r²SCAN+rVV10 relaxation of a slab in our DFT code, 3 runs (60 to 200 atoms): 29 to 491 s each on 16 vCPUs (AMD EPYC).", "r²SCAN+rVV10 single point of a slab in our DFT code (200 atoms): 294 s on 60 vCPUs (AMD EPYC).", "r²SCAN+rVV10 single point of a slab in our DFT code, 2 runs (60 to 140 atoms): 40 to 229 s each on 16 vCPUs (AMD EPYC, Intel Xeon)."]}